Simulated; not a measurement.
{"series": "S adsorbed at steps", "what_changes": "the surface and its step", "about": "These values are gathered from the members' own records, and the series may have further members that aren't given here. A pair of members is compared in the methods that have both. The methods disagree on it if two put it in opposite orders, each by more than any stated margin, and it's otherwise too close to tell if one is within that margin. Signs are counted likewise. A percentage is null where the mean size is within the margin. Agreement between methods doesn't show that they're right.", "quantities": [{"quantity": "the binding to the step, in eV", "methods_and_checks": [{"for": ["the A step (close-packed, with a square microfacet) on Ag(111)", "the step along [011] on Cu(100)"], "about": "Single points in VASP on PBEsol's structures, each stretched to the method's own bulk lattice, at 0 K and with no reconstruction. The k-mesh is about 1.4 times as dense each way as our usual one. The method missed our check of whether guests gather at steps: r²SCAN+rVV10 matched 27 of 29 observations on our usual k-mesh, but so does always guessing steps. The cell's size is the largest numerical error that we found. In PBEsol tests of guests on Cu, Mo and Ru, terraces about 1.5 times as wide moved the binding by 0.01 to 0.12 eV, which is 5 to 40% of those over 0.1 eV."}, {"for": ["the A step (close-packed, with a square microfacet) on Cu(111)", "the A step (close-packed, with a square microfacet) on Ni(111)", "the A step (close-packed, with a square microfacet) on Pt(111)", "the A step (close-packed, with a square microfacet) on Ru(0001)", "the B step (close-packed, with a triangular microfacet) on Ag(111)", "the B step (close-packed, with a triangular microfacet) on Cu(111)", "the B step (close-packed, with a triangular microfacet) on Ni(111)", "the B step (close-packed, with a triangular microfacet) on Pt(111)", "the B step (close-packed, with a triangular microfacet) on Ru(0001)", "the step along [1-11] on Mo(110)"], "about": "Single points in VASP on PBEsol's structures, each stretched to the method's own bulk lattice, at 0 K and with no reconstruction. The method missed our check of whether guests gather at steps: r²SCAN+rVV10 matched 27 of 29 observations on our usual k-mesh, but so does always guessing steps. The cell's size is the largest numerical error that we found. In PBEsol tests of guests on Cu, Mo and Ru, terraces about 1.5 times as wide moved the binding by 0.01 to 0.12 eV, which is 5 to 40% of those over 0.1 eV."}], "members": [{"member": "the A step (close-packed, with a square microfacet) on Ag(111)", "r²SCAN+rVV10": 0.35, "PBEsol": 0.34, "RPBE": 0.21}, {"member": "the A step (close-packed, with a square microfacet) on Cu(111)", "r²SCAN+rVV10": 0.49, "PBEsol": 0.5, "RPBE": 0.32}, {"member": "the A step (close-packed, with a square microfacet) on Ni(111)", "note": "The single points leave forces of up to 0.54 eV/Å in r²SCAN+rVV10, so relaxing further in that method would change the energy more than usual.", "r²SCAN+rVV10": 0.61, "PBEsol": 0.56, "RPBE": 0.36}, {"member": "the A step (close-packed, with a square microfacet) on Pt(111)", "note": "This metal is nearly magnetic, and spin wasn't tried, so r²SCAN+rVV10's values may not be of its lowest state.", "PBEsol": 0.15, "RPBE": 0.15}, {"member": "the A step (close-packed, with a square microfacet) on Ru(0001)", "r²SCAN+rVV10": 0.28, "PBEsol": 0.33, "RPBE": 0.17}, {"member": "the B step (close-packed, with a triangular microfacet) on Ag(111)", "r²SCAN+rVV10": 0.26, "PBEsol": 0.23}, {"member": "the B step (close-packed, with a triangular microfacet) on Cu(111)", "r²SCAN+rVV10": 0.3, "PBEsol": 0.31}, {"member": "the B step (close-packed, with a triangular microfacet) on Ni(111)", "note": "The single points leave forces of up to 0.56 eV/Å in r²SCAN+rVV10, so relaxing further in that method would change the energy more than usual.", "r²SCAN+rVV10": 0.36, "PBEsol": 0.46}, {"member": "the B step (close-packed, with a triangular microfacet) on Pt(111)", "note": "This metal is nearly magnetic, and spin wasn't tried, so r²SCAN+rVV10's values may not be of its lowest state.", "r²SCAN+rVV10": 0.13, "PBEsol": 0.18, "RPBE": 0.18}, {"member": "the B step (close-packed, with a triangular microfacet) on Ru(0001)", "r²SCAN+rVV10": 0.07, "PBEsol": 0.09}, {"member": "the step along [011] on Cu(100)", "note": "The binding is unusually sensitive to the k-mesh."}, {"member": "the step along [1-11] on Mo(110)", "r²SCAN+rVV10": -0.14, "PBEsol": -0.09, "RPBE": -0.08}]}]}